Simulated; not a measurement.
{"reaction": "WH2Cp2 + CH3CH(CH3)OH → WH(CH3CH(CH3)O)Cp2 + H2", "what": "Protolysis in the gas: the CH3CH(CH3)O of CH3CH(CH3)OH takes the place of H on W, and that leaves with its H.", "abbreviations": {"Cp": "cyclopentadienyl, C5H5", "CH3CH(CH3)O": "isopropoxide"}, "about": "One reaction of two uncharged molecules in the gas. The first is a precursor for atomic layer or chemical vapour deposition, a fragment of one or the product of its earlier exchanges, and the other a co-reactant, etchant, by-product or radical that it may meet. Such reactions run where doses overlap, and are only analogues of those on a surface. The reaction was listed by rule, so the same pair may react faster in another way, and its molecules may never have been made. Each is taken as a monomer, though some, such as BH3 and many of Al's, dimerise. Formulas show which atoms are joined, and no multiple bonds.", "method": {"program": "PySCF 2.15.1, in Gaussian basis sets with density fitting. Elements beyond Kr have scalar-relativistic core potentials, and lighter ones no relativity.", "search": "The learned potential OrbMol-v2 searched each molecule's shapes, conformers and spins. It sought the path from random guesses with the bonds half made, and by drawing the free molecules together, and followed each saddle down on both sides. Isomers of one complex are taken to interconvert freely.", "structures": "The lowest few forms of each molecule and the lowest path's saddles were relaxed in ωB97X-D3(BJ), in def2-TZVP with def2-SVP on C and H. So were that path's intermediates, and the reactants' complex and the deepest one where the potential binds them by over 34 kJ/mol, in one whole spin. That functional also gave the harmonic vibrations (by finite differences), the dipoles, the Mayer bond orders and the Hirshfeld charges, whose free atoms are spherical, spin-restricted Hartree–Fock ones.", "energies": "Single points on those structures in def2-TZVPD, with no counterpoise correction. ωB97M-V is the main method, and each molecule has the spin that is lowest in it. Open shells are unrestricted, and so is a singlet saddle, pair's complex or molecule with a partly filled d shell, where ωB97X-D3(BJ) finds that lower. Those states were tested for stability only in that functional, from which the others start. The d⁰ molecules of Cr, Ru and Os were tested too, unless a doubt says otherwise, but are taken as open shells only where all four functionals prefer that by 8 kJ/mol or more, since exact exchange favours it. Other singlet molecules are restricted and untested. r²SCAN has no exact exchange, and usually puts barriers too low. Spin–orbit coupling is left out, but for the levels of free O, OH and halogen atoms, which are from separate first-order PBE0 runs in our DFT code.", "thermal_terms": "Ideal gases at 1 bar, of rigid rotors with unscaled harmonic vibrations, each in one conformer. The entropy of modes under about 100 cm⁻¹ is damped by Grimme's formula. All the methods share these terms.", "rates": "Transition-state theory from the free reactants over each saddle, with Eckart's tunnelling. That is in series with their meeting, as hard spheres 5 Å across, and with the products' parting, by detailed balance with such a meeting (or for a single product, with its falling apart at kT/h). They're forward rates, in the limit of high pressure, with any complex in a steady state. An error of 10 kJ/mol changes one eightfold at 300 °C. The shared entropies' error can be tenfold too, and isn't in the spread."}, "known_errors": ["Against measurements on small molecules, ωB97M-V missed three of our five marks. Its reaction enthalpies are off by 7 kJ/mol on average (8%) in 27 cases with no transition metal, which passed, and by 20 (24%) in 14 with one, which missed. Its 16 rates of abstraction are off threefold on average, which passed. Its 12 other rates are off twentyfold, and their changes between like cases by 106%, which missed. The worst are its only two of transition metals: Ti(NMe2)4 with NH3 is ten million times too slow, for no known reason, and Fe(CO)4 with H2, which changes spin, 20,000 times too fast. Its 20 activation energies are off by 7 kJ/mol (42%), which missed. In that order CCSD(T), which lacks that Ti case, is off by 6%, 16%, elevenfold, eightfold and 21%. Four more cases have no calculated rate. Nearly all the rates are of silanes and germanes, and none is of Mo, W, Ru, Rh or Ir, nor of an exchange between centres, a silylation, an addition to an oxo or a transfer of O.", "In 47 random cases with a rate, most of them small, a separate search from other random starts gave one over ten times higher in 1 (2%), by 300,000 times, and over ten times lower in 2.", "DFT refines only the potential's lowest saddle for a stage, unless that fails. "], "molecules": {"WH2Cp2": {"spin": "singlet", "reacting_bonds": ["W–H 1.70 Å, order 0.90"], "charges_e": ["W +0.17"], "dipole_D": 1.55, "symmetry_number": 2}, "CH3CH(CH3)OH": {"spin": "singlet", "reacting_bonds": ["H–O 0.96 Å, order 0.98"], "dipole_D": 1.7, "symmetry_number": 1}, "WH(CH3CH(CH3)O)Cp2": {"spin": "singlet", "reacting_bonds": ["W–O 2.03 Å, order 0.84"], "charges_e": ["W +0.33"], "dipole_D": 2.42, "symmetry_number": 1}, "H2": {"spin": "singlet", "reacting_bonds": ["H–H 0.76 Å, order 1.00"], "dipole_D": 0.0, "symmetry_number": 2}}, "reaction_enthalpy_at_298_K_kJ_mol": {"ωB97M-V": 14.9, "PW6B95-D3(BJ)": 10.4, "PBE0-D3(BJ)": 22.6, "r²SCAN-D4": 3.9, "range": "18.7 kJ/mol, 144% of their mean size", "signs": "agree"}, "of_which_zero_point_kJ_mol": -18.9, "reaction_entropy_at_298_K_J_mol_K": -63.5, "ωB97M-V_reaction_free_energy_at_1_bar_kJ_mol": {"100 °C": 39.1, "200 °C": 45.8, "300 °C": 52.2, "400 °C": 58.5}, "paths": [{"whole_spin": "singlet", "tries": 224, "path": "The lowest found. A lower one may exist.", "stages": [{"saddle_between": "the reactants' complex and the products' complex, by descents in DFT", "imaginary_mode_cm-1": "1338i", "enthalpy_over_the_free_reactants_at_298_K_kJ_mol": {"ωB97M-V": 231.4, "PW6B95-D3(BJ)": 223.9, "PBE0-D3(BJ)": 222.7, "r²SCAN-D4": 205.5, "range": "25.9 kJ/mol, 12% of their mean size", "signs": "agree"}, "of_which_zero_point_kJ_mol": -13.0, "entropy_at_298_K_J_mol_K": -170.1, "parting": ["W–H 2.38 Å, order 0.37", "H–O 1.27 Å, order 0.32"], "forming": ["W–O 2.60 Å, order 0.31", "H–H 0.96 Å, order 0.58"], "other_bonds_between_the_two": ["W–H 2.41 Å, order 0.13"], "charge_on_the_first_reactants_atoms_e": 0.27, "structure_Å": "W 0.00 0.00 0.00; C 0.28 -2.29 -0.24; H 1.24 -2.77 -0.40; C -0.29 -1.94 1.04; H 0.14 -2.18 2.01; C -1.57 -1.34 0.78; H -2.31 -1.07 1.53; C -1.78 -1.31 -0.65; H -2.65 -0.93 -1.18; C -0.64 -1.91 -1.24; H -0.46 -1.98 -2.31; C 0.42 2.32 0.03; H 0.78 2.80 -0.87; C 1.24 1.70 1.00; H 2.33 1.70 0.99; C 0.40 1.02 1.94; H 0.72 0.53 2.85; C -0.96 1.27 1.54; H -1.85 0.99 2.09; C -0.95 2.06 0.33; H -1.81 2.43 -0.22; H 1.60 -0.46 0.17; H -0.53 0.43 -2.28; C 2.77 0.19 -3.90; H 3.16 1.22 -4.02; H 1.82 0.12 -4.46; H 3.49 -0.51 -4.35; C 2.54 -0.11 -2.42; H 2.15 -1.15 -2.34; C 3.84 -0.04 -1.63; H 4.59 -0.75 -2.03; H 3.67 -0.28 -0.57; H 4.26 0.98 -1.69; O 1.60 0.80 -1.89; H 0.41 0.61 -2.29"}], "lowest_complexes_found": [{"what": "the reactants' complex", "enthalpy_over_the_free_reactants_at_298_K_kJ_mol": {"ωB97M-V": -32.9, "PW6B95-D3(BJ)": -30.8, "PBE0-D3(BJ)": -32.4, "r²SCAN-D4": -30.3, "range": "2.6 kJ/mol, 8% of their mean size", "signs": "agree"}, "entropy_at_298_K_J_mol_K": -167.2, "parting": ["W–H 1.71 Å, order 0.86", "H–O 0.98 Å, order 0.91"], "forming": ["W–O 3.72 Å, order 0.00", "H–H 1.93 Å, order 0.04"], "charge_on_the_first_reactants_atoms_e": 0.06}]}], "rates": {"°C": [100, 200, 300, 400], "log10_rate_constant_cm3_per_molecule_and_s": {"ωB97M-V": [-47.2, -40.5, -36.1, -33.0], "PW6B95-D3(BJ)": [-46.1, -39.7, -35.5, -32.4], "PBE0-D3(BJ)": [-46.0, -39.6, -35.4, -32.3], "r²SCAN-D4": [-43.6, -37.7, -33.8, -31.0], "range": [3.6, 2.8, 2.3, 2.0]}, "ωB97M-V_log10_chance_per_collision": [-37.7, -31.1, -26.7, -23.6], "ωB97M-V_limited_at_300_°C_by": "a saddle", "ωB97M-V_tunnelling_factor_at_the_highest_saddle": [4.4, 2.2, 1.7, 1.4]}, "run_times": ["search over shapes, conformers and spins, with the learned potential OrbMol-v2, 3 runs (2 to 23 atoms): 12 to 240 s each on 4 vCPUs (AMD EPYC, Intel Xeon).", "ωB97X-D3(BJ) relaxations and vibrations, and single points in four functionals, in PySCF (23 atoms): 2,770 s on 8 vCPUs (Intel Xeon).", "ωB97X-D3(BJ) relaxations and vibrations, and single points in four functionals, in PySCF, 2 runs (2 to 12 atoms): 8 to 201 s each on 4 vCPUs (AMD EPYC).", "search over shapes, conformers and spins, with the learned potential OrbMol-v2 (33 atoms): 427 s on 16 vCPUs (AMD EPYC).", "ωB97X-D3(BJ) relaxations and vibrations, and single points in four functionals, in PySCF (33 atoms): 5,651 s on 16 vCPUs (AMD EPYC).", "search for a reaction's path, with the learned potential OrbMol-v2, 2 runs (35 atoms): 2,607 to 3,736 s each on 16 vCPUs (AMD EPYC).", "ωB97X-D3(BJ) saddle search and vibrations, and single points in four functionals, in PySCF (35 atoms): 15,004 s on 16 vCPUs (Intel Xeon).", "ωB97X-D3(BJ) relaxation of a complex, its vibrations, and single points in four functionals, in PySCF (35 atoms): 5,283 s on 16 vCPUs (AMD EPYC)."]}